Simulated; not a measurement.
{"series": "Adsorption of the hydrides of Ge, As, Se and Br on fluorinated bixbyite In₂O₃(111), with 3.4 bridging F per nm²", "what_changes": "the element", "about": "These values are gathered from the members' own records, and the series may have further members that aren't given here. A pair of members is compared in the methods that have both. The methods disagree on it if two put it in opposite orders, each by more than any stated margin, and it's otherwise too close to tell if one is within that margin. Signs are counted likewise. A percentage is null where the mean size is within the margin. Agreement between methods doesn't show that they're right.", "quantities": [{"quantity": "adsorption energy, in eV", "methods_and_checks": ["Plane-wave PAW DFT, with one adsorbate in a periodic slab's cell. A learned potential proposed the poses, r²SCAN+rVV10 relaxed the best, and the other functionals took its lowest structure, which they relaxed again on metals and left as it was elsewhere, so another form may be lower in them. Each value is for the lowest structure found in which the adsorbate stays whole, counted from the clean slab and the free adsorbate, and is negative for binding. A member that reacted in every start, or in effect in its lowest structure, is missing. Reactions weren't searched for and no barrier was calculated, so a member with no remark on a lower product may be only metastable too. Members can also differ in their cell, as each one's coverage shows, and unlike surfaces in their slab's thickness and in how fully they're ended."], "members": [{"member": "GeH4", "note": "0.6 per nm²; no bond to the surface; the search also met a lower product of a reaction, at -0.58 eV in r²SCAN+rVV10; that product may have a partly filled band, so its energy may depend more than usual on the coverage; its class is unchecked against measurements; its own record has a doubt", "r²SCAN+rVV10": -0.51, "rev-vdW-DF2": -0.39, "RPBE-D3": -0.32, "HSE06-D3": -0.55, "ωB97M-V": -0.5}, {"member": "AsH3", "note": "0.6 per nm²; As bonded to the surface's In at 2.84 Å; its class is unchecked against measurements; its own record has a doubt", "r²SCAN+rVV10": -0.73, "rev-vdW-DF2": -0.59, "RPBE-D3": -0.56, "HSE06-D3": -0.83, "ωB97M-V": -0.7}, {"member": "HBr", "note": "0.6 per nm²; Br bonded to the surface's In at 2.97 Å; the search also met a lower product of a reaction, at -2.04 eV in r²SCAN+rVV10; its class is unchecked against measurements", "r²SCAN+rVV10": -0.53, "rev-vdW-DF2": -0.43, "RPBE-D3": -0.39, "HSE06-D3": -0.55, "ωB97M-V": -0.51}], "agreement": {"margin": 0.05, "all methods": {"on_each_member's_sign": {"agree": 3, "disagree": 0}, "on_each_pair's_order": {"agree": 2, "disagree": 0, "too_close_to_tell": 1}}, "rev-vdW-DF2 against r²SCAN+rVV10": {"on_each_member's_sign": {"agree": 3, "disagree": 0}, "on_each_pair's_order": {"agree": 2, "disagree": 0, "too_close_to_tell": 1}, "mean_difference": 0.12, "mean_absolute_difference_as_percent_of_the_mean_size": 20.3, "mean_absolute_difference_in_changes_between_members_as_percent_of_their_mean_size": 18.2}, "RPBE-D3 against r²SCAN+rVV10": {"on_each_member's_sign": {"agree": 3, "disagree": 0}, "on_each_pair's_order": {"agree": 2, "disagree": 0, "too_close_to_tell": 1}, "mean_difference": 0.167, "mean_absolute_difference_as_percent_of_the_mean_size": 28.2, "mean_absolute_difference_in_changes_between_members_as_percent_of_their_mean_size": 22.7}, "HSE06-D3 against r²SCAN+rVV10": {"on_each_member's_sign": {"agree": 3, "disagree": 0}, "on_each_pair's_order": {"agree": 2, "disagree": 0, "too_close_to_tell": 1}, "mean_difference": -0.0533, "mean_absolute_difference_as_percent_of_the_mean_size": 9.0, "mean_absolute_difference_in_changes_between_members_as_percent_of_their_mean_size": 36.4}, "ωB97M-V against r²SCAN+rVV10": {"on_each_member's_sign": {"agree": 3, "disagree": 0}, "on_each_pair's_order": {"agree": 2, "disagree": 0, "too_close_to_tell": 1}, "mean_difference": 0.02, "mean_absolute_difference_as_percent_of_the_mean_size": 3.4, "mean_absolute_difference_in_changes_between_members_as_percent_of_their_mean_size": 9.1}}}]}